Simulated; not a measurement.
{"material": "amorphous Si₅₆La₂₉Mg₁₅ oxynitride with 34% N", "family": "silicate, aluminate and oxynitride glasses", "design": {"Al": 0, "Mg": 15, "Sr": 0, "La": 29, "Y": 0, "Sc": 0, "Ta": 0, "Ti": 0, "nitrogen": 34}, "nominal_atomic_percent": {"Si": 22.79, "La": 11.8, "Mg": 6.1, "O": 39.14, "N": 20.16}, "method": "One small cell of this glass, which a learned potential quenched from the melt. r²SCAN in the DFT code relaxed the atoms without spin, in a cell whose volume the potential had set, and HSE06 was run on the result. A gap lies between a cell's highest filled and lowest empty levels at Γ, so tail and defect states count. The formation energy is from the elements' crystals and O₂ and N₂ molecules, with no correction. The quench is many orders of magnitude faster than any real melt's, and the glass has no hydrogen or pores, so a deposited film may be denser or lighter. This composition may crystallise, unmix or lose nitrogen when it is really melted.", "check_against_measurements": "None of these values has been checked against measurements.", "atoms_in_the_cell": {"La": 10, "Mg": 5, "N": 16, "O": 32, "Si": 18}, "shows_crystalline_order": false, "formation_energy_ev_per_atom": -2.535, "r2scan_gap_ev": 3.508, "hse06_gap_ev": 4.434, "relaxation": {"converged": true, "steps": 7, "energy_change_ev": -0.123, "largest_force_left_ev_per_angstrom": 0.052}, "structure_from_the_learned_potential": {"cubic_cell_side_angstrom": 10.312, "positions_angstrom": {"La": [[6.167, 2.317, 7.084], [3.766, 5.891, 6.686], [9.87, 9.77, 2.28], [5.914, 7.487, 3.558], [6.084, 8.989, 7.859], [9.172, 1.132, 9.342], [1.243, 4.308, 9.282], [1.384, 8.246, 4.855], [5.757, 0.614, 0.528], [9.859, 7.693, 8.617]], "Mg": [[4.655, 6.91, 0.192], [8.384, 5.286, 3.272], [8.935, 1.473, 5.346], [7.328, 5.033, 9.613], [5.742, 0.375, 4.424]], "N": [[2.157, 3.519, 5.355], [8.202, 7.87, 6.843], [7.568, 5.136, 7.474], [5.282, 4.806, 0.334], [0.177, 4.797, 7.075], [8.791, 3.424, 2.54], [2.976, 3.055, 0.538], [0.287, 1.804, 4.173], [5.032, 0.466, 6.367], [3.934, 4.287, 2.915], [2.322, 5.658, 0.921], [6.102, 8.44, 0.096], [2.042, 0.638, 6.138], [1.628, 1.776, 8.923], [1.605, 8.035, 10.022], [3.001, 9.711, 8.077]], "O": [[10.137, 4.57, 4.348], [1.863, 6.032, 5.178], [7.306, 1.647, 4.103], [6.97, 0.648, 8.905], [4.845, 3.822, 5.5], [1.727, 7.356, 7.488], [0.784, 7.61, 2.353], [6.123, 2.804, 2.042], [3.49, 4.426, 8.529], [4.045, 7.345, 8.689], [5.154, 2.47, 9.248], [0.213, 9.966, 8.036], [5.794, 6.887, 6.293], [3.322, 1.852, 4.073], [8.227, 6.636, 10.175], [3.172, 0.344, 0.861], [0.651, 1.156, 0.95], [1.239, 3.644, 2.387], [8.031, 0.184, 6.495], [8.851, 9.119, 0.054], [6.915, 9.098, 4.703], [7.861, 7.943, 2.215], [8.642, 2.687, 6.851], [2.042, 9.829, 3.172], [3.382, 8.03, 1.729], [7.927, 1.017, 1.568], [9.069, 3.781, 9.176], [9.557, 9.245, 4.714], [4.81, 9.901, 2.81], [3.575, 8.624, 5.558], [7.756, 6.208, 4.801], [6.476, 5.385, 2.648]], "Si": [[7.669, 8.019, 0.587], [8.962, 4.146, 7.51], [10.269, 3.24, 3.296], [2.087, 1.522, 0.259], [7.386, 6.416, 6.353], [1.88, 7.266, 1.194], [2.608, 4.252, 1.788], [8.236, 9.12, 5.673], [4.26, 3.698, 9.787], [1.632, 0.46, 7.851], [7.615, 2.258, 2.607], [3.678, 3.447, 4.444], [5.455, 4.336, 1.998], [2.595, 8.142, 8.655], [1.834, 1.832, 4.92], [3.305, 9.654, 2.213], [3.539, 10.034, 6.42], [0.948, 4.732, 5.551]]}}, "structure_relaxed_by_dft": {"cubic_cell_side_angstrom": 10.312, "positions_angstrom": {"La": [[6.152, 2.33, 7.088], [3.741, 5.907, 6.703], [9.881, 9.756, 2.243], [5.97, 7.519, 3.497], [6.05, 8.956, 7.845], [9.145, 1.088, 9.239], [1.22, 4.252, 9.281], [1.362, 8.258, 4.862], [5.734, 0.607, 0.515], [9.887, 7.649, 8.612]], "Mg": [[4.621, 6.903, 0.189], [8.361, 5.193, 3.368], [8.954, 1.454, 5.353], [7.366, 5.028, 9.623], [5.745, 0.385, 4.408]], "N": [[2.147, 3.525, 5.337], [8.183, 7.869, 6.855], [7.56, 5.119, 7.472], [5.273, 4.807, 0.347], [0.177, 4.796, 7.092], [8.804, 3.388, 2.532], [2.954, 3.066, 0.545], [0.303, 1.8, 4.178], [5.041, 0.475, 6.332], [3.944, 4.302, 2.916], [2.324, 5.676, 0.906], [6.082, 8.414, 0.092], [2.062, 0.646, 6.145], [1.645, 1.754, 8.937], [1.619, 8.065, 10.032], [3.056, 9.718, 8.086]], "O": [[10.106, 4.54, 4.379], [1.839, 6.044, 5.189], [7.314, 1.635, 4.11], [6.921, 0.645, 8.888], [4.856, 3.81, 5.487], [1.737, 7.395, 7.481], [0.779, 7.609, 2.347], [6.123, 2.803, 2.062], [3.497, 4.43, 8.531], [4.043, 7.335, 8.681], [5.14, 2.478, 9.26], [0.244, 9.964, 7.979], [5.776, 6.864, 6.311], [3.34, 1.861, 4.079], [8.245, 6.64, 10.181], [3.172, 0.346, 0.871], [0.64, 1.195, 0.957], [1.247, 3.694, 2.42], [8.047, 0.184, 6.531], [8.831, 9.132, 10.293], [6.888, 9.093, 4.738], [7.899, 8.038, 2.177], [8.666, 2.67, 6.881], [2.043, 9.834, 3.168], [3.388, 8.028, 1.756], [7.877, 0.985, 1.57], [9.061, 3.795, 9.178], [9.528, 9.279, 4.707], [4.819, 9.909, 2.796], [3.569, 8.616, 5.567], [7.741, 6.233, 4.802], [6.513, 5.378, 2.633]], "Si": [[7.667, 8.035, 0.552], [8.962, 4.143, 7.519], [10.284, 3.227, 3.304], [2.082, 1.514, 0.277], [7.372, 6.41, 6.362], [1.886, 7.284, 1.2], [2.609, 4.277, 1.79], [8.231, 9.128, 5.688], [4.246, 3.701, 9.791], [1.672, 0.454, 7.856], [7.612, 2.232, 2.607], [3.678, 3.457, 4.445], [5.471, 4.337, 2.004], [2.607, 8.155, 8.663], [1.848, 1.831, 4.913], [3.311, 9.656, 2.224], [3.556, 10.041, 6.399], [0.938, 4.738, 5.563]]}}, "run_times": ["a learned potential's quench at 7 K/ps in LAMMPS, 4 melts to a run, 4 runs (398 to 403 atoms): 4,388 to 4,665 s each on 4 vCPUs (AMD EPYC).", "a learned potential's quench of 6 small cells in LAMMPS (81 atoms): 245 s on 4 vCPUs (AMD EPYC).", "r²SCAN relaxation, 6 runs (81 atoms): 33 to 94 s each on 16 vCPUs (AMD EPYC, Intel Xeon).", "r²SCAN single point, 6 runs (81 atoms): 5 to 16 s each on 16 vCPUs (AMD EPYC, Intel Xeon).", "HSE06 single point, 6 runs (81 atoms): 12 to 20 s each on 16 vCPUs (AMD EPYC, Intel Xeon)."]}